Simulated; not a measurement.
{"material": "I-42d MgGeP₂(110) on R-3m RbSmS₂(10-11)", "family": "junctions of semiconductors and insulators", "design": {"substrate": "RbSmS2", "film": "MgGeP2", "fit": 1}, "method": "One abrupt interface between two stoichiometric slabs in vacuum, at 0 K, with the film strained to the substrate. Indices are on the axes of each space group's standard setting. Each crystal was relaxed beforehand in r²SCAN+rVV10 in VASP. The learned potential PET-MAD ranked its faces and endings, and with D3 chose the arrangement, and but for magnetic metals and some other magnets set the film's thinning and inner displacements and each slab's far face, which DFT holds as they are. r²SCAN+rVV10 in our DFT code (PAW, 480 eV, dipole correction) relaxed up to 6 Å on each side of the interface, and the same atoms of each slab alone, for up to three pairs of endings. The values are those of the pair with the highest work of separation less the cost of its two cuts, which is the potential's less what the bare slabs gain in DFT. Band edges are those of the unstrained bulk crystals in HSE06, plus any spin–orbit shift from r²SCAN in VASP, lined up by the atoms' potentials in each slab's middle, and followed to the interface along any field there.", "check_against_measurements": {"summary": "The valence offsets were compared with published measurements on 103 pairs, whatever face was measured, and the conduction offsets on 40, many of them derived from measured gaps. They were 0.91 and 0.93 eV off (root mean square). Half of the valence offsets were within 0.38 eV, but 19 missed by over 1 eV, and the worst by 3.9 eV. Sorted afterwards, those with a face that is said to be made neutral by a partly filled plane, or with a warning of a field, did no better than predicting no change, and those with a gap of over 6 eV were about 1.2 eV off. The work and the dipole are unchecked. About a fifth of the library was added after this comparison: most of its magnets, ordered alloys and semimetals, every crystal of over 24 atoms, and those with Pr, Nd or a noble gas.", "properties": {"valence offset": {"bar": "missed, with a mean error in a change of 0.92 eV, against a bar of 0.35 and 1.76 for predicting no change", "least_change_taken_as_resolved": "0.95 eV"}, "conduction offset": {"bar": "missed, with a mean error in a change of 0.70 eV, against a bar of 0.35 and 1.42 for predicting no change", "least_change_taken_as_resolved": "0.95 eV"}}}, "known_limit": "Where our DFT code holds a lanthanide's 4f shell in the core, it uses pslibrary's PAW files with an added f projector. That projector was set by agreement with VASP, so a repeat in VASP isn't wholly independent. Our DFT code often warns that a k-mesh, which is shifted off Γ, lacks the crystal's symmetry. For 107 bulk crystals with that warning, the HSE06 gaps were within 0.1 eV of VASP's. Its effect on the slabs is untested.", "warnings": ["The 4f electrons of Sm are held in the core, as for a trivalent atom, by pslibrary's PAW files with an added f projector that was set by agreement with VASP.", "Nothing tests how far the two crystals would react in time, or whether this interface could be grown. Other faces, endings or oxygen contents can give very different values."], "caution": "Some of these results are doubtful; see the notes after them.", "substrate": {"formula": "RbSmS2", "space_group": "R-3m", "lattice_lengths_A": [4.138, 4.138, 22.897], "face": "(10-11)", "cells_in_the_ending": 2, "outer_planes_before_relaxing": "Rb, S₂ at 0.8 Å, Sm₂ at 1.8 Å, S₂ at 2.7 Å", "on_the_relaxed_bare_face": "each element's outermost atom lies at a depth of 0.0 Å for Rb, 1.0 Å for S and 2.1 Å for Sm", "hse06_gap_eV": 3.09, "r2scan_rvv10_gap_without_spin_orbit_coupling_eV": 2.55, "spin_orbit_coupling_included": true, "bare_ionisation_energy_eV": 4.89, "bare_electron_affinity_eV": 1.81}, "film": {"formula": "MgGeP2", "space_group": "I-42d", "lattice_lengths_A": [5.746, 5.746, 10.588], "face": "(110)", "cells_in_the_ending": 1, "outer_planes_before_relaxing": "MgGeP₂, MgGeP₂ at 2.2 Å", "on_the_relaxed_bare_face": "each element's outermost atom lies at a depth of 0.0 Å for P, 0.7 Å for Mg and 0.8 Å for Ge", "note": "The lattice lengths are the unstrained crystal's, and the bare levels the strained film's.", "hse06_gap_eV": 2.09, "r2scan_rvv10_gap_without_spin_orbit_coupling_eV": 1.67, "spin_orbit_coupling_included": true, "bare_ionisation_energy_eV": 5.75, "bare_electron_affinity_eV": 3.67}, "fit": "3 cells of MgGeP₂(110) on 4 of RbSmS₂(10-11), with [1-10] along [01-1-1], in 127.9 Å² and 204 atoms; the film is strained by +1.0% and −1.9% in the plane and +0.2% along its normal", "values": {"valence_offset_eV": 1.03, "conduction_offset_eV": 0.03, "work_of_separation_J_per_m2": 0.48, "shortest_distance_across_A": 2.25, "interface_dipole_eV": 1.89, "alignment": "between types I and II, as the two conduction edges are nearly level"}, "standard_errors": {}, "definitions": {"valence_offset_eV": "The film's valence edge less the substrate's.", "conduction_offset_eV": "The film's conduction edge less the substrate's.", "work_of_separation_J_per_m2": "The energy to part the interface into two relaxed slabs, with the film still strained.", "shortest_distance_across_A": "The shortest distance between an atom of the substrate and one of the film.", "interface_dipole_eV": "How far joining raises the film's levels against the substrate's, from where a common vacuum level puts them."}, "search": ["the learned potential PET-MAD, with D3's dispersion, relaxed 32 placings, and has a work of separation of 0.50 J/m² for this one", "RbSmS₂(10-11) is made neutral by a partly filled outer plane, and ends, before relaxing and in 2 cells of its face, in Rb, S₂ at 0.8 Å, Sm₂ at 1.8 Å, S₂ at 2.7 Å", "MgGeP₂ ends, before relaxing and in one cell of its face, in MgGeP₂, MgGeP₂ at 2.2 Å", "the potential has no spin, and was given Y in place of Sm"], "other_endings": [], "bonding": "shortest distance across 2.25 Å (P–S, the film's atom first); contacts within 1.17 times their covalent radii and 0.7 Å of both atoms' shortest: P–S 0.8 per nm² at 2.25 Å, Ge–S 0.8 per nm² at 2.31 Å, Mg–S 1.6 per nm² at 2.52–2.63 Å, P–Sm 3.1 per nm² at 2.87–3.46 Å, P–Rb 3.1 per nm² at 3.18–3.52 Å, Ge–Rb 2.3 per nm² at 3.48–3.87 Å, Mg–Rb 0.8 per nm² at 3.56 Å", "structure": {"cell_A": [[-2.069, 7.725, 0.0], [-14.484, -7.725, 0.0], [0.0, 0.0, 53.76]], "symbols": "Rb S S Sm Sm S S Rb Rb S S Sm Sm S S Rb Rb S S Sm Sm S S Rb Rb S S Sm Sm S S Rb Rb S S Sm Sm S S Rb Rb S S Sm Sm S S Rb Rb S S Sm Sm S S Rb Rb S S Sm Sm S S Rb Rb S S Sm Sm S S Rb Rb S S Sm Sm S S Rb Rb S S Sm Sm S S Rb Rb S S Sm Sm S S Rb P Mg Ge P P Mg Ge P P Mg Ge P P Mg Ge P P Mg Ge P P Mg Ge P P Mg Ge P P Mg Ge P P Mg Ge P P Mg Ge P P Mg Ge P P Mg Ge P P Mg Ge P P Mg Ge P P Mg Ge P P Mg Ge P P Mg Ge P P Mg Ge P P Mg Ge P P Mg Ge P P Mg Ge P P Mg Ge P P Mg Ge P P Mg Ge P P Mg Ge P P Mg Ge P P Mg Ge P", "substrate_atoms": 96, "positions_from_the_learned_potential_A": [[-6.23, 4.87, 7.33], [-2.11, -0.64, 8.35], [-6.17, -0.59, 8.32], [-8.29, 0.66, 9.4], [-4.13, 0.73, 9.45], [-6.23, 2.5, 10.13], [-2.05, 2.42, 10.19], [-4.08, 4.93, 10.85], [-6.27, -2.78, 10.83], [-2.06, 7.46, 11.87], [-4.15, -0.27, 11.88], [-6.21, 1.43, 12.72], [-2.06, 1.41, 12.73], [-4.14, 3.04, 13.61], [-8.28, 3.04, 13.61], [-2.07, 5.51, 14.43], [-6.21, 5.51, 14.43], [-6.21, 0.25, 15.25], [-2.07, 0.25, 15.25], [-4.14, 1.92, 16.2], [-8.28, 1.92, 16.2], [-2.07, 3.6, 17.15], [-6.21, 3.6, 17.15], [-6.21, -1.66, 17.97], [-4.14, 6.06, 17.97], [-4.14, 0.8, 18.79], [-8.28, 0.8, 18.79], [-2.07, 2.48, 19.74], [-6.21, 2.48, 19.74], [-8.28, 4.15, 20.69], [-4.14, 4.15, 20.69], [-4.14, -1.11, 21.51], [-2.07, 6.62, 21.51], [-2.07, 1.36, 22.33], [-6.21, 1.36, 22.33], [-8.25, 2.96, 23.14], [-4.13, 2.99, 23.26], [-6.21, 4.56, 24.16], [-2.11, 4.64, 24.17], [-1.87, -0.49, 25.35], [-6.16, -0.66, 24.89], [-8.31, 1.67, 25.55], [-4.12, 1.92, 25.82], [-6.47, 3.33, 26.59], [-2.06, 3.71, 26.74], [-4.56, 4.94, 27.58], [-6.31, -2.74, 27.27], [-4.54, -0.22, 28.2], [-12.44, -2.86, 7.33], [-10.38, -0.64, 8.35], [-14.45, -0.59, 8.32], [-14.5, -7.07, 9.4], [-12.4, 0.73, 9.45], [-12.43, -5.23, 10.13], [-10.33, 2.42, 10.19], [-10.28, -2.8, 10.85], [-14.54, -2.78, 10.83], [-8.26, -0.26, 11.87], [-12.43, -0.27, 11.88], [-12.42, -6.29, 12.72], [-10.34, 1.41, 12.73], [-10.35, -4.68, 13.61], [-14.48, -4.68, 13.61], [-8.28, -2.22, 14.43], [-12.41, -2.22, 14.43], [-14.48, 0.25, 15.25], [-10.35, 0.25, 15.25], [-12.41, 1.92, 16.2], [-14.48, -5.8, 16.2], [-8.28, -4.13, 17.15], [-12.41, -4.13, 17.15], [-14.48, -1.66, 17.97], [-10.35, -1.66, 17.97], [-12.41, 0.8, 18.79], [-14.48, -6.92, 18.79], [-10.35, 2.48, 19.74], [-12.41, -5.25, 19.74], [-14.48, -3.58, 20.69], [-10.35, -3.58, 20.69], [-12.41, -1.11, 21.51], [-8.28, -1.11, 21.51], [-10.35, 1.36, 22.33], [-12.41, -6.37, 22.33], [-14.49, -4.68, 23.31], [-10.38, -4.75, 23.21], [-12.39, -3.09, 24.26], [-8.28, -3.12, 23.97], [-10.28, -0.73, 24.95], [-14.56, -0.43, 24.91], [-14.45, -5.61, 25.95], [-12.44, 1.87, 25.72], [-12.32, -4.06, 26.87], [-8.19, -4.3, 26.3], [-9.89, -2.95, 27.75], [-14.66, -2.23, 27.29], [-11.3, -0.1, 28.21], [-13.21, 1.25, 46.43], [-3.5, 1.52, 45.74], [-12.59, -5.05, 45.62], [-12.05, -2.86, 46.06], [-14.33, -5.38, 44.16], [-1.74, 4.0, 44.12], [-0.65, 0.17, 44.03], [-9.24, -3.93, 43.84], [-12.31, -2.62, 42.1], [-13.1, -5.0, 41.95], [-3.76, 1.44, 41.95], [-13.28, 1.02, 41.87], [-9.16, -4.13, 40.05], [-0.68, 0.14, 39.93], [-1.71, 4.02, 39.93], [-14.41, -5.2, 39.8], [-13.37, 1.24, 38.02], [-3.79, 1.43, 37.89], [-13.09, -5.0, 37.89], [-12.27, -2.84, 37.77], [-14.34, -5.41, 35.98], [-1.72, 4.0, 35.86], [-0.67, 0.15, 35.85], [-9.23, -3.91, 35.73], [-12.27, -2.58, 33.92], [-13.01, -4.98, 33.94], [-3.81, 1.49, 33.84], [-13.25, 1.08, 33.69], [-9.19, -4.09, 31.77], [-0.61, -0.09, 31.98], [-1.6, 4.05, 32.0], [-14.54, -5.37, 32.0], [-13.66, 1.19, 29.85], [-14.93, -1.25, 29.52], [-13.0, -4.86, 30.43], [-12.75, -2.89, 29.58], [-2.87, 3.82, 46.43], [-7.64, -3.63, 45.74], [-4.32, 5.25, 45.62], [-1.71, -0.28, 46.06], [-6.05, 4.92, 44.16], [-5.88, -1.15, 44.12], [-6.85, 2.75, 44.03], [-15.45, -1.35, 43.84], [-1.97, -0.04, 42.1], [-4.82, 5.3, 41.95], [-7.9, -3.72, 41.95], [-2.94, 3.6, 41.87], [-15.37, -1.55, 40.05], [-6.89, 2.72, 39.93], [-5.85, -1.13, 39.93], [-6.13, 5.1, 39.8], [-3.03, 3.82, 38.02], [-7.93, -3.72, 37.89], [-4.81, 5.3, 37.89], [-1.92, -0.26, 37.77], [-6.06, 4.89, 35.98], [-5.86, -1.15, 35.86], [-6.88, 2.73, 35.85], [-15.44, -1.33, 35.73], [-2.08, -0.07, 34.0], [-4.95, 5.27, 33.73], [-7.93, -3.72, 33.74], [-3.03, 3.66, 33.76], [-15.22, -1.58, 32.03], [-6.92, 2.82, 31.5], [-5.74, -1.1, 31.76], [-5.99, 5.14, 31.39], [-2.54, 3.89, 29.88], [-2.76, 1.5, 30.58], [-4.22, 5.48, 29.79], [-1.24, -0.18, 29.54], [-7.01, -1.33, 46.43], [-13.85, -1.06, 45.74], [-8.46, 0.1, 45.62], [-7.91, 2.29, 46.06], [-10.19, -0.23, 44.16], [-12.09, 1.43, 44.12], [-10.99, -2.4, 44.03], [-5.1, 1.22, 43.84], [-8.18, 2.53, 42.1], [-8.96, 0.15, 41.95], [-14.1, -1.14, 41.95], [-7.07, -1.55, 41.87], [-5.03, 1.02, 40.05], [-11.03, -2.43, 39.93], [-12.05, 1.44, 39.93], [-10.27, -0.05, 39.8], [-7.17, -1.33, 38.02], [-14.13, -1.15, 37.89], [-8.95, 0.15, 37.89], [-8.13, 2.31, 37.77], [-10.2, -0.26, 35.98], [-12.06, 1.43, 35.86], [-11.02, -2.42, 35.85], [-5.1, 1.24, 35.73], [-8.15, 2.54, 33.84], [-8.98, 0.13, 33.77], [-14.02, -1.08, 33.91], [-7.05, -1.56, 33.67], [-4.95, 1.1, 31.84], [-11.16, -2.5, 31.6], [-12.15, 1.47, 31.67], [-10.39, -0.07, 31.58], [-7.11, -1.03, 29.91], [-8.03, -3.35, 29.49], [-8.59, 0.6, 30.34], [-8.29, 2.49, 29.24]], "relaxed_positions_A": [[-6.23, 4.87, 7.33], [-2.11, -0.64, 8.35], [-6.17, -0.59, 8.32], [-8.29, 0.66, 9.4], [-4.13, 0.73, 9.45], [-6.23, 2.5, 10.13], [-2.05, 2.42, 10.19], [-4.08, 4.93, 10.85], [-6.27, -2.78, 10.83], [-2.06, 7.46, 11.87], [-4.15, -0.27, 11.88], [-6.21, 1.43, 12.72], [-2.06, 1.41, 12.73], [-4.14, 3.04, 13.61], [-8.28, 3.04, 13.61], [-2.07, 5.51, 14.43], [-6.21, 5.51, 14.43], [-6.21, 0.25, 15.25], [-2.07, 0.25, 15.25], [-4.14, 1.92, 16.2], [-8.28, 1.92, 16.2], [-2.07, 3.6, 17.15], [-6.21, 3.6, 17.15], [-6.21, -1.66, 17.97], [-4.14, 6.06, 17.97], [-4.14, 0.8, 18.79], [-8.28, 0.8, 18.79], [-2.07, 2.48, 19.74], [-6.21, 2.48, 19.74], [-8.28, 4.15, 20.69], [-4.14, 4.15, 20.69], [-4.14, -1.11, 21.51], [-2.07, 6.62, 21.51], [-2.07, 1.36, 22.33], [-6.21, 1.36, 22.33], [-8.25, 3.0, 23.2], [-4.13, 3.03, 23.31], [-6.22, 4.65, 24.23], [-2.09, 4.71, 24.33], [-1.96, -0.46, 25.28], [-6.18, -0.57, 24.96], [-8.34, 1.74, 25.7], [-4.13, 1.96, 25.92], [-6.46, 3.45, 26.74], [-2.12, 3.66, 26.92], [-4.54, 5.16, 27.67], [-6.3, -2.53, 27.38], [-4.53, -0.06, 28.37], [-12.44, -2.86, 7.33], [-10.38, -0.64, 8.35], [-14.45, -0.59, 8.32], [-14.5, -7.07, 9.4], [-12.4, 0.73, 9.45], [-12.43, -5.23, 10.13], [-10.33, 2.42, 10.19], [-10.28, -2.8, 10.85], [-14.54, -2.78, 10.83], [-8.26, -0.26, 11.87], [-12.43, -0.27, 11.88], [-12.42, -6.29, 12.72], [-10.34, 1.41, 12.73], [-10.35, -4.68, 13.61], [-14.48, -4.68, 13.61], [-8.28, -2.22, 14.43], [-12.41, -2.22, 14.43], [-14.48, 0.25, 15.25], [-10.35, 0.25, 15.25], [-12.41, 1.92, 16.2], [-14.48, -5.8, 16.2], [-8.28, -4.13, 17.15], [-12.41, -4.13, 17.15], [-14.48, -1.66, 17.97], [-10.35, -1.66, 17.97], [-12.41, 0.8, 18.79], [-14.48, -6.92, 18.79], [-10.35, 2.48, 19.74], [-12.41, -5.25, 19.74], [-14.48, -3.58, 20.69], [-10.35, -3.58, 20.69], [-12.41, -1.11, 21.51], [-8.28, -1.11, 21.51], [-10.35, 1.36, 22.33], [-12.41, -6.37, 22.33], [-14.48, -4.67, 23.37], [-10.38, -4.72, 23.25], [-12.39, -3.04, 24.36], [-8.29, -3.01, 24.05], [-10.31, -0.63, 25.02], [-14.54, -0.43, 25.0], [-14.47, -5.64, 26.07], [-12.42, 1.88, 25.81], [-12.27, -4.1, 27.03], [-8.22, -4.16, 26.46], [-9.91, -2.85, 28.05], [-14.65, -2.16, 27.52], [-11.31, 0.08, 28.32], [-13.24, 1.54, 46.53], [-3.53, 1.81, 45.85], [-12.62, -4.76, 45.72], [-12.07, -2.56, 46.16], [-14.35, -5.09, 44.26], [-1.77, 4.29, 44.22], [-0.67, 0.46, 44.13], [-9.26, -3.64, 43.94], [-12.34, -2.33, 42.21], [-13.12, -4.71, 42.05], [-3.78, 1.73, 42.06], [-13.31, 1.32, 41.98], [-9.19, -3.83, 40.16], [-0.71, 0.43, 40.04], [-1.73, 4.31, 40.03], [-14.43, -4.9, 39.91], [-13.4, 1.53, 38.12], [-3.81, 1.72, 37.99], [-13.11, -4.7, 38.0], [-12.29, -2.55, 37.87], [-14.36, -5.12, 36.09], [-1.74, 4.3, 35.97], [-0.7, 0.45, 35.96], [-9.26, -3.62, 35.83], [-12.32, -2.29, 34.06], [-13.08, -4.69, 33.99], [-3.83, 1.79, 33.94], [-13.27, 1.39, 33.76], [-9.2, -3.84, 31.9], [-0.53, 0.22, 32.12], [-1.62, 4.36, 32.12], [-14.57, -5.04, 32.0], [-13.77, 1.66, 29.82], [-15.13, -0.64, 29.62], [-12.89, -4.23, 30.63], [-13.19, -2.47, 29.21], [-2.89, 4.12, 46.53], [-7.66, -3.34, 45.85], [-4.34, 5.54, 45.72], [-1.73, 0.01, 46.16], [-6.08, 5.21, 44.26], [-5.91, -0.86, 44.22], [-6.88, 3.04, 44.13], [-15.47, -1.06, 43.94], [-1.99, 0.25, 42.21], [-4.85, 5.59, 42.05], [-7.92, -3.42, 42.06], [-2.96, 3.89, 41.98], [-15.39, -1.26, 40.16], [-6.91, 3.01, 40.04], [-5.87, -0.84, 40.03], [-6.15, 5.4, 39.91], [-3.05, 4.11, 38.12], [-7.95, -3.43, 37.99], [-4.83, 5.6, 38.0], [-1.95, 0.03, 37.87], [-6.08, 5.18, 36.09], [-5.88, -0.85, 35.97], [-6.9, 3.02, 35.96], [-15.47, -1.04, 35.83], [-2.09, 0.23, 34.08], [-5.0, 5.58, 33.83], [-7.95, -3.46, 33.86], [-3.07, 3.97, 33.88], [-15.16, -1.3, 32.1], [-6.93, 3.05, 31.66], [-5.78, -0.82, 31.85], [-6.04, 5.39, 31.48], [-2.57, 4.14, 30.01], [-2.68, 1.77, 30.8], [-4.24, 5.7, 29.89], [-1.26, 0.06, 29.68], [-7.03, -1.03, 46.53], [-13.87, -0.77, 45.85], [-8.48, 0.39, 45.72], [-7.94, 2.59, 46.16], [-10.22, 0.06, 44.26], [-12.11, 1.72, 44.22], [-11.02, -2.11, 44.13], [-5.12, 1.51, 43.94], [-8.2, 2.82, 42.21], [-8.98, 0.44, 42.05], [-14.13, -0.85, 42.06], [-7.1, -1.26, 41.98], [-5.05, 1.32, 40.16], [-11.05, -2.14, 40.04], [-12.08, 1.73, 40.03], [-10.29, 0.25, 39.91], [-7.19, -1.04, 38.12], [-14.16, -0.86, 37.99], [-8.97, 0.45, 38.0], [-8.15, 2.6, 37.87], [-10.22, 0.03, 36.09], [-12.09, 1.72, 35.97], [-11.04, -2.13, 35.96], [-5.12, 1.53, 35.83], [-8.18, 2.8, 33.95], [-9.04, 0.39, 33.85], [-14.06, -0.76, 34.01], [-7.08, -1.28, 33.77], [-4.94, 1.37, 31.93], [-11.23, -2.34, 31.76], [-12.22, 1.75, 31.69], [-10.49, 0.14, 31.64], [-7.15, -0.8, 30.01], [-8.03, -3.14, 29.69], [-8.66, 0.81, 30.45], [-8.3, 2.72, 29.4]], "largest_force_eV_per_A": 0.066}, "notes_on_the_results": {"warnings": ["RbSmS₂'s bare levels, and so the dipole, are those of its partly filled plane, and may be far from a real surface's. So may the line-up, where the crystals hardly bond.", "The joined cell has rearranged, moving an atom of Mg in MgGeP₂ by 1.5 Å, and another search could end elsewhere."]}, "run_times": ["structure search with the learned potential PET-MAD and D3 (204 atoms): 389 s on 16 vCPUs (Intel Xeon).", "r²SCAN+rVV10 potentials and edges of a bulk crystal in our DFT code, 2 runs (4 to 8 atoms): 5 to 11 s each on 16 vCPUs (AMD EPYC).", "HSE06 band edges of a bulk crystal in our DFT code (4 atoms): 29 s on 16 vCPUs (AMD EPYC).", "HSE06 band edges of a bulk crystal in our DFT code (8 atoms): 10 s on 16 vCPUs (AMD EPYC).", "r²SCAN+rVV10 relaxation of a slab in our DFT code, 3 runs (96 to 204 atoms): 163 to 1,609 s each on 16 vCPUs (AMD EPYC).", "r²SCAN+rVV10 single point of a slab in our DFT code, 3 runs (96 to 204 atoms): 80 to 405 s each on 16 vCPUs (AMD EPYC)."]}